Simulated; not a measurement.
{"series": "Adsorption of compounds of Ru on bare MgO(100)", "what_changes": "the ligands", "about": "These values are gathered from the members' own records, and the series may have further members that aren't given here. A pair of members is compared in the methods that have both. The methods disagree on it if two put it in opposite orders, each by more than any stated margin, and it's otherwise too close to tell if one is within that margin. Signs are counted likewise. A percentage is null where the mean size is within the margin. Agreement between methods doesn't show that they're right.", "quantities": [{"quantity": "adsorption energy, in eV", "methods_and_checks": ["Plane-wave PAW DFT, with one adsorbate in a periodic slab's cell. A learned potential proposed the poses, r²SCAN+rVV10 relaxed the best, and the other functionals took its lowest structure, which they relaxed again on metals and left as it was elsewhere, so another form may be lower in them. Each value is for the lowest structure found in which the adsorbate stays whole, counted from the clean slab and the free adsorbate, and is negative for binding. A member that reacted in every start, or in effect in its lowest structure, is missing. Reactions weren't searched for and no barrier was calculated, so a member with no remark on a lower product may be only metastable too. Members can also differ in their cell, as each one's coverage shows, and unlike surfaces in their slab's thickness and in how fully they're ended."], "members": [{"member": "RuO4", "note": "0.7 per nm²; O bonded to the surface's Mg at 2.13 Å; its class is unchecked against measurements; its own record has a doubt", "r²SCAN+rVV10": -1.04, "rev-vdW-DF2": -0.79, "RPBE-D3": -0.94, "HSE06-D3": -0.82}, {"member": "RuCp2", "note": "0.7 per nm²; no bond to the surface; its class is unchecked against measurements", "r²SCAN+rVV10": -0.58, "rev-vdW-DF2": -0.47, "RPBE-D3": -0.83, "HSE06-D3": -0.88, "ωB97M-V": -0.62}, {"member": "Ru(EtCp)2", "note": "0.7 per nm²; no bond to the surface; its class is unchecked against measurements", "r²SCAN+rVV10": -0.84, "rev-vdW-DF2": -0.65, "RPBE-D3": -1.17, "HSE06-D3": -1.25, "ωB97M-V": -0.9}], "agreement": {"margin": 0.05, "all methods": {"on_each_member's_sign": {"agree": 3, "disagree": 0}, "on_each_pair's_order": {"agree": 1, "disagree": 2}}, "rev-vdW-DF2 against r²SCAN+rVV10": {"on_each_member's_sign": {"agree": 3, "disagree": 0}, "on_each_pair's_order": {"agree": 3, "disagree": 0}, "mean_difference": 0.183, "mean_absolute_difference_as_percent_of_the_mean_size": 22.4, "mean_absolute_difference_in_changes_between_members_as_percent_of_their_mean_size": 30.4}, "RPBE-D3 against r²SCAN+rVV10": {"on_each_member's_sign": {"agree": 3, "disagree": 0}, "on_each_pair's_order": {"agree": 2, "disagree": 1}, "mean_difference": -0.16, "mean_absolute_difference_as_percent_of_the_mean_size": 27.6, "mean_absolute_difference_in_changes_between_members_as_percent_of_their_mean_size": 93.5}, "HSE06-D3 against r²SCAN+rVV10": {"on_each_member's_sign": {"agree": 3, "disagree": 0}, "on_each_pair's_order": {"agree": 1, "disagree": 2}, "mean_difference": -0.163, "mean_absolute_difference_as_percent_of_the_mean_size": 37.8, "mean_absolute_difference_in_changes_between_members_as_percent_of_their_mean_size": 137.0}, "ωB97M-V against r²SCAN+rVV10": {"on_each_member's_sign": {"agree": 2, "disagree": 0}, "on_each_pair's_order": {"agree": 1, "disagree": 0}, "mean_difference": -0.05, "mean_absolute_difference_as_percent_of_the_mean_size": 7.0, "mean_absolute_difference_in_changes_between_members_as_percent_of_their_mean_size": 7.7}}}]}